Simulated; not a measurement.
{"material": "Fddd TiGe₂(010) on Pnma PbCl₂(001)", "family": "metals on semiconductors and insulators", "design": {"substrate": "PbCl2", "film": "TiGe2", "fit": 1}, "method": "One abrupt interface between two stoichiometric slabs in vacuum, at 0 K, with the film strained to the substrate. Indices are on the axes of each space group's standard setting. Each crystal was relaxed beforehand in r²SCAN+rVV10 in VASP. The learned potential PET-MAD ranked its faces and endings, and with D3 chose the arrangement, and but for magnetic metals and some other magnets set the film's thinning and inner displacements and each slab's far face, which DFT holds as they are. r²SCAN+rVV10 in our DFT code (PAW, 480 eV, dipole correction) relaxed up to 6 Å on each side of the interface, and the same atoms of each slab alone, for up to three pairs of endings. The values are those of the pair with the highest work of separation less the cost of its two cuts, which is the potential's less what the bare slabs gain in DFT. Band edges are those of the unstrained bulk crystals in HSE06, plus any spin–orbit shift, lined up by the atoms' potentials in each slab's middle, and followed to the interface along any field there. The spin–orbit shifts of PbCl₂ are HSE06's own, on that build. They're how far the whole zone's edges move, against the mean potential, when the coupling is turned on.", "check_against_measurements": {"summary": "The barriers were compared with published measurements on 249 pairs, whatever face was measured and with a pair's two barriers related by its measured gap, and were 0.45 eV off for electrons and 0.53 for holes (root mean square), with the largest misses on wide gaps. Their differences between two substrates under one metal beat predicting none, though for electrons only narrowly without the gaps of over 5 eV, but those between two metals on one substrate didn't: they were 0.44 eV off against 0.38, though 70% of those measured at 0.2 eV or more had the right sign. The works were compared with those of 62 pairs, mostly from liquid drops on ceramics or glass and then raised by 28% (the median by which the solid metals' calculated surface energies exceed their liquids' measured surface tensions), and were 0.76 J/m² too high on average, most of all on nitrides, SiC and diamond, and their differences were worse than predicting none (1.04 against 0.54 J/m²). The dipole is unchecked. Where two metals' barriers were calculated to differ by 0.65 eV or more, the measured difference was typically a third of that, so a ranking of metals is the calculation's, and may not hold in real contacts. The 25 electron barriers that were calculated at 0.6 eV or less, with 1.5 eV or more for holes, were 0.5 eV too low on average. About a fifth of the library was added after this comparison: most of its magnets, ordered alloys and semimetals, every crystal of over 24 atoms, and those with Pr, Nd or a noble gas. Eleven electron barriers with those metals, seven of them Cr's, were then 0.77 eV off, or 0.43 without Cr on BN, which was 2.2 eV too low. Three more were stopped unfinished.", "properties": {"electron barrier": {"bar": "missed, with an error in a change of substrate of 0.63 eV, against a bar of 0.40 and 1.31 for predicting no change", "least_change_taken_as_resolved": "0.65 eV"}, "hole barrier": {"bar": "missed, with an error in a change of substrate of 0.80 eV, against a bar of 0.40 and 1.71 for predicting no change", "least_change_taken_as_resolved": "0.8 eV"}}, "failed": {"a barrier's change between two metals on one substrate": "an error of 0.44 eV, against a bar of 0.40 and 0.38 for predicting no change", "work of separation": "an error in a change of 1.04 J/m², against a bar of 0.45 and 0.54 for predicting no change"}}, "known_limit": "Against measurements of liquid metals on crystals with a gap, this method's works of separation did worse than predicting no change. They are those of ideal, clean faces, and can be many times the measured ones, above all on diamond, SiC and nitrides.", "warnings": ["Nothing tests how far the two crystals would react in time, or whether this interface could be grown. Other faces, endings or oxygen contents can give very different values."], "caution": "Some of these results are doubtful; see the notes after them.", "substrate": {"formula": "PbCl2", "space_group": "Pnma", "lattice_lengths_A": [7.567, 4.524, 9.055], "face": "(001)", "cells_in_the_ending": 1, "outer_planes_before_relaxing": "Cl, PbCl at 0.7 Å, PbCl at 2.2 Å, Cl at 2.9 Å", "on_the_relaxed_bare_face": "each element's outermost atom lies at a depth of 0.0 Å for Cl and 0.8 Å for Pb", "hse06_gap_eV": 4.14, "r2scan_rvv10_gap_without_spin_orbit_coupling_eV": 4.26, "spin_orbit_coupling_included": true, "bare_ionisation_energy_eV": 7.28, "bare_electron_affinity_eV": 3.14}, "film": {"formula": "TiGe2", "space_group": "Fddd", "lattice_lengths_A": [5.016, 8.589, 8.74], "face": "(010)", "cells_in_the_ending": 1, "outer_planes_before_relaxing": "Ge, Ti at 0.7 Å, Ge at 1.4 Å, Ge at 2.1 Å", "on_the_relaxed_bare_face": "each element's outermost atom lies at a depth of 0.0 Å for Ge and 0.7 Å for Ti", "note": "The lattice lengths are the unstrained crystal's, and the bare levels the strained film's.", "bare_work_function_eV": 4.64}, "fit": "3 cells of TiGe₂(010) on 2 of PbCl₂(001), with [301] along [1-10], in 68.5 Å² and 102 atoms; the film is strained by +3.5% and +0.6% in the plane and −1.0% along its normal", "values": {"electron_barrier_eV": 0.63, "hole_barrier_eV": 3.52, "work_of_separation_J_per_m2": 0.68, "shortest_distance_across_A": 2.32, "interface_dipole_eV": 0.87}, "standard_errors": {}, "definitions": {"electron_barrier_eV": "The substrate's conduction edge less the Fermi level.", "hole_barrier_eV": "The Fermi level less the substrate's valence edge.", "work_of_separation_J_per_m2": "The energy to part the interface into two relaxed slabs, with the film still strained.", "shortest_distance_across_A": "The shortest distance between an atom of the substrate and one of the film.", "interface_dipole_eV": "How far joining raises the film's levels against the substrate's, from where a common vacuum level puts them."}, "search": ["the learned potential PET-MAD, with D3's dispersion, relaxed 32 placings, and has a work of separation of 0.77 J/m² for this one", "PbCl₂ ends, before relaxing and in one cell of its face, in Cl, PbCl at 0.7 Å, PbCl at 2.2 Å, Cl at 2.9 Å", "TiGe₂ ends, before relaxing and in one cell of its face, in Ge, Ti at 0.7 Å, Ge at 1.4 Å, Ge at 2.1 Å"], "other_endings": [], "bonding": "shortest distance across 2.32 Å (Ti–Cl, the film's atom first); contacts within 1.17 times their covalent radii and 0.7 Å of both atoms' shortest: Ti–Cl 4.4 per nm² at 2.32–2.59 Å, Ge–Pb 4.4 per nm² at 2.90–2.97 Å", "structure": {"cell_A": [[4.524, 7.567, 0.0], [-4.524, 7.567, 0.0], [0.0, 0.0, 44.8]], "symbols": "Cl Pb Cl Cl Pb Cl Cl Pb Cl Cl Pb Cl Cl Pb Cl Cl Pb Cl Cl Pb Cl Cl Pb Cl Cl Pb Cl Cl Pb Cl Cl Pb Cl Cl Pb Cl Cl Pb Cl Cl Pb Cl Cl Pb Cl Cl Pb Cl Ge Ti Ge Ge Ti Ge Ge Ti Ge Ge Ti Ge Ge Ti Ge Ge Ti Ge Ge Ti Ge Ge Ti Ge Ge Ti Ge Ge Ti Ge Ge Ti Ge Ge Ti Ge Ge Ti Ge Ge Ti Ge Ge Ti Ge Ge Ti Ge Ge Ti Ge Ge Ti Ge", "substrate_atoms": 48, "positions_from_the_learned_potential_A": [[-1.13, 7.47, 7.24], [1.13, 5.75, 8.0], [1.13, 2.6, 7.89], [-1.13, 12.29, 9.43], [-1.13, 9.33, 9.43], [1.13, 7.31, 10.22], [1.13, 3.64, 11.83], [-1.13, 13.15, 12.41], [-1.13, 8.64, 12.61], [1.13, 6.49, 13.96], [1.13, 1.98, 14.16], [-1.13, 11.51, 14.75], [-1.13, 7.73, 16.34], [1.13, 5.77, 16.94], [1.13, 2.71, 17.13], [-1.13, 12.43, 18.49], [-1.13, 9.37, 18.69], [1.16, 7.43, 19.26], [1.27, 3.81, 20.92], [-0.93, 13.32, 21.28], [-1.02, 8.47, 21.68], [2.64, 7.01, 24.55], [1.12, 1.91, 23.03], [-1.29, 11.23, 24.16], [3.39, 7.47, 7.24], [-3.4, 5.75, 8.0], [1.13, 10.17, 7.89], [-1.13, 4.73, 9.43], [3.39, 9.33, 9.43], [-3.39, 7.31, 10.22], [1.13, 11.21, 11.83], [-1.13, 5.58, 12.41], [3.39, 8.64, 12.61], [-3.39, 6.49, 13.96], [1.13, 9.55, 14.16], [-1.13, 3.95, 14.75], [3.39, 7.73, 16.34], [-3.39, 5.77, 16.94], [1.13, 10.27, 17.13], [-1.13, 4.86, 18.49], [3.39, 9.37, 18.69], [-3.46, 7.35, 19.4], [1.03, 11.35, 20.94], [-1.32, 5.57, 21.49], [3.27, 8.77, 21.66], [-3.39, 6.42, 23.1], [0.99, 9.31, 23.88], [-0.39, 4.56, 24.07], [-1.09, 5.17, 37.56], [-3.37, 8.97, 36.87], [-1.11, 7.71, 36.37], [-3.38, 6.45, 35.82], [-1.12, 5.19, 34.84], [-3.38, 8.97, 34.15], [-1.12, 7.71, 33.59], [-3.38, 6.45, 32.85], [-1.12, 5.19, 32.09], [-3.38, 8.97, 31.4], [-1.12, 7.71, 30.7], [-3.37, 6.43, 29.98], [-1.13, 5.14, 29.28], [-3.38, 9.0, 28.64], [-1.11, 2.72, 27.65], [-3.36, 6.42, 27.05], [-1.11, 5.24, 26.41], [-3.4, 8.99, 25.98], [3.43, 7.69, 37.56], [1.16, 11.5, 36.87], [-1.11, 2.66, 36.37], [1.15, 8.97, 35.82], [3.4, 7.71, 34.84], [1.14, 11.49, 34.15], [-1.12, 2.67, 33.59], [1.14, 8.97, 32.85], [3.4, 7.71, 32.09], [1.14, 11.5, 31.4], [-1.11, 2.68, 30.66], [1.15, 8.98, 29.99], [3.44, 7.71, 29.35], [1.09, 11.48, 28.65], [-1.08, 12.81, 27.77], [1.14, 8.84, 27.26], [3.49, 7.75, 26.58], [1.4, 11.26, 26.05], [-1.09, 10.21, 37.56], [1.16, 6.45, 36.87], [-1.11, 12.75, 36.37], [1.15, 3.93, 35.82], [-1.12, 10.24, 34.84], [1.14, 6.45, 34.15], [-1.12, 12.76, 33.59], [1.14, 3.93, 32.85], [-1.12, 10.23, 32.09], [1.14, 6.45, 31.4], [-1.12, 12.77, 30.67], [1.16, 3.94, 29.89], [-1.13, 10.24, 29.29], [1.18, 6.45, 28.62], [-1.14, 7.63, 27.96], [1.17, 4.05, 27.16], [-1.11, 10.22, 26.46], [-0.99, 7.75, 25.44]], "relaxed_positions_A": [[-1.13, 7.47, 7.24], [1.13, 5.75, 8.0], [1.13, 2.6, 7.89], [-1.13, 12.29, 9.43], [-1.13, 9.33, 9.43], [1.13, 7.31, 10.22], [1.13, 3.64, 11.83], [-1.13, 13.15, 12.41], [-1.13, 8.64, 12.61], [1.13, 6.49, 13.96], [1.13, 1.98, 14.16], [-1.13, 11.51, 14.75], [-1.13, 7.73, 16.34], [1.13, 5.77, 16.94], [1.13, 2.71, 17.13], [-1.13, 12.43, 18.49], [-1.13, 9.37, 18.69], [1.16, 7.43, 19.23], [1.27, 3.87, 20.88], [-0.9, 13.31, 21.36], [-1.02, 8.53, 21.62], [2.66, 7.0, 24.49], [1.15, 1.98, 23.05], [-1.18, 11.27, 24.15], [3.39, 7.47, 7.24], [-3.4, 5.75, 8.0], [1.13, 10.17, 7.89], [-1.13, 4.73, 9.43], [3.39, 9.33, 9.43], [-3.39, 7.31, 10.22], [1.13, 11.21, 11.83], [-1.13, 5.58, 12.41], [3.39, 8.64, 12.61], [-3.39, 6.49, 13.96], [1.13, 9.55, 14.16], [-1.13, 3.95, 14.75], [3.39, 7.73, 16.34], [-3.39, 5.77, 16.94], [1.13, 10.27, 17.13], [-1.13, 4.86, 18.49], [3.39, 9.37, 18.69], [-3.45, 7.36, 19.34], [1.06, 11.36, 20.95], [-1.26, 5.59, 21.48], [3.31, 8.77, 21.62], [-3.33, 6.47, 23.1], [1.02, 9.35, 23.76], [-0.36, 4.56, 24.0], [-1.14, 5.13, 37.59], [-3.42, 8.93, 36.9], [-1.16, 7.67, 36.4], [-3.43, 6.41, 35.85], [-1.17, 5.15, 34.87], [-3.43, 8.93, 34.18], [-1.17, 7.67, 33.62], [-3.43, 6.41, 32.87], [-1.17, 5.15, 32.12], [-3.43, 8.94, 31.43], [-1.16, 7.68, 30.68], [-3.42, 6.39, 29.99], [-1.18, 5.1, 29.28], [-3.44, 8.96, 28.63], [-1.09, 2.69, 27.63], [-3.39, 6.37, 27.0], [-1.12, 5.26, 26.38], [-3.41, 9.0, 25.97], [3.38, 7.65, 37.59], [1.11, 11.46, 36.9], [-1.16, 2.62, 36.4], [1.1, 8.93, 35.85], [3.35, 7.67, 34.87], [1.1, 11.45, 34.18], [-1.17, 2.63, 33.62], [1.1, 8.93, 32.87], [3.36, 7.67, 32.12], [1.1, 11.46, 31.43], [-1.16, 2.63, 30.62], [1.09, 8.96, 29.98], [3.38, 7.68, 29.34], [1.04, 11.44, 28.59], [-1.13, 12.78, 27.79], [1.09, 8.8, 27.26], [3.49, 7.72, 26.53], [1.52, 11.12, 26.0], [-1.14, 10.18, 37.59], [1.11, 6.41, 36.9], [-1.16, 12.71, 36.4], [1.1, 3.89, 35.85], [-1.17, 10.2, 34.87], [1.1, 6.41, 34.18], [-1.17, 12.72, 33.62], [1.1, 3.89, 32.87], [-1.17, 10.19, 32.12], [1.1, 6.41, 31.43], [-1.16, 12.72, 30.65], [1.11, 3.9, 29.9], [-1.18, 10.21, 29.3], [1.11, 6.42, 28.58], [-1.25, 7.58, 27.94], [1.14, 4.07, 27.09], [-1.17, 10.2, 26.48], [-0.81, 7.76, 25.44]], "largest_force_eV_per_A": 0.056}, "notes_on_the_results": {"warnings": ["The joined cell has rearranged, moving an atom of Cl in PbCl₂ by 2.2 Å and an atom of Ge in TiGe₂ by 2.4 Å, and another search could end elsewhere.", "The comparison with measurements had no search of the whole zone, and took every spin–orbit shift from r²SCAN, so it doesn't test how the edges of PbCl₂ are found here."]}, "run_times": ["structure search with the learned potential PET-MAD and D3 (102 atoms): 180 s on 16 vCPUs (AMD EPYC).", "r²SCAN+rVV10 potentials and edges of a bulk crystal in our DFT code (12 atoms): 6 s on 16 vCPUs (AMD EPYC).", "HSE06 band edges of a bulk crystal in our DFT code (12 atoms): 9 s on 16 vCPUs (AMD EPYC).", "r²SCAN+rVV10 relaxation of a slab in our DFT code, 3 runs (48 to 102 atoms): 56 to 144 s each on 16 vCPUs (Intel Xeon).", "r²SCAN+rVV10 single point of a slab in our DFT code, 3 runs (48 to 102 atoms): 36 to 144 s each on 16 vCPUs (Intel Xeon).", "HSE06 band edges of PbCl₂, at listed points and over the zone, in our DFT code (12 atoms): 16 s on 16 vCPUs (AMD EPYC).", "HSE06 band edges of PbCl₂ over the zone, without and with spin–orbit coupling, each started from r²SCAN, in our DFT code (12 atoms): 79 s on 16 vCPUs (Intel Xeon)."]}